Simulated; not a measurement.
{"material": "Fm-3m SrSe(100) on Cm B₄C(010)", "family": "junctions of semiconductors and insulators", "design": {"substrate": "B4C", "film": "SrSe", "fit": 1}, "method": "One abrupt interface between two stoichiometric slabs in vacuum, at 0 K, with the film strained to the substrate. Indices are on the axes of each space group's standard setting. Each crystal was relaxed beforehand in r²SCAN+rVV10 in VASP. The learned potential PET-MAD ranked its faces and endings, and with D3 chose the arrangement, and but for magnetic metals and some other magnets set the film's thinning and inner displacements and each slab's far face, which DFT holds as they are. r²SCAN+rVV10 in our DFT code (PAW, 480 eV, dipole correction) relaxed up to 6 Å on each side of the interface, and the same atoms of each slab alone, for up to three pairs of endings. The values are those of the pair with the highest work of separation less the cost of its two cuts, which is the potential's less what the bare slabs gain in DFT. That pair's bare substrate is then looked up in a table, made once beforehand, of the slabs that this library's calculations relaxed for the same cut of that face. The lowest in the same cell and on the same k-mesh is taken, unless one on another mesh, or in a smaller cell that tiles this one, is clearly lower. Any with more paired anions is passed over. The table's slab is run as it stands, in this cell and on this k-mesh, and here it's 0.14 J/m² lower than the search's own. So the work of separation, the substrate's bare levels and the dipole are that slab's. The bare film is the search's own, and may not be its lowest. The field that carries the joined cell's band edges to the interface is still fitted with the search's own slab. Band edges are those of the unstrained bulk crystals in HSE06, plus any spin–orbit shift, lined up by the atoms' potentials in each slab's middle, and followed to the interface along any field there. The spin–orbit shifts of SrSe are from r²SCAN in VASP.", "check_against_measurements": {"summary": "The valence offsets were compared with published measurements on 103 pairs, whatever face was measured, and the conduction offsets on 40, many of them derived from measured gaps. They were 0.91 and 0.93 eV off (root mean square). Half of the valence offsets were within 0.38 eV, but 19 missed by over 1 eV, and the worst by 3.9 eV. Sorted afterwards, those with a face that is said to be made neutral by a partly filled plane, or with a warning of a field, did no better than predicting no change, and those with a gap of over 6 eV were about 1.2 eV off. The work and the dipole are unchecked. About a fifth of the library was added after this comparison: most of its magnets, ordered alloys and semimetals, every crystal of over 24 atoms, and those with Pr, Nd or a noble gas.", "properties": {"valence offset": {"bar": "missed, with a mean error in a change of 0.92 eV, against a bar of 0.35 and 1.76 for predicting no change", "least_change_taken_as_resolved": "0.95 eV"}, "conduction offset": {"bar": "missed, with a mean error in a change of 0.70 eV, against a bar of 0.35 and 1.42 for predicting no change", "least_change_taken_as_resolved": "0.95 eV"}}}, "known_limit": "Our DFT code often warns that a k-mesh, which is shifted off Γ, lacks the crystal's symmetry. For 107 bulk crystals with that warning, the HSE06 gaps were within 0.1 eV of VASP's. Its effect on the slabs is untested.", "warnings": ["B₄C is a small ordered cell, which stands for a crystal whose mixed atoms are usually disordered. Its gap and band edges may differ from a random one's by a few tenths of an eV.", "Real boron carbide's gap is much narrower than any ordered cell's.", "Nothing tests how far the two crystals would react in time, or whether this interface could be grown. Other faces, endings or oxygen contents can give very different values."], "caution": "Some of these results are doubtful; see the notes after them.", "substrate": {"formula": "B4C", "space_group": "Cm", "lattice_lengths_A": [8.747, 5.592, 5.041], "face": "(010)", "cells_in_the_ending": 1, "outer_planes_before_relaxing": "B₂, B₂ at 0.5 Å, B₄C₃ at 1.4 Å, B₂ at 2.3 Å", "on_the_relaxed_bare_face": "each element's outermost atom lies at a depth of 0.0 Å for B and 1.3 Å for C", "hse06_gap_eV": 3.78, "r2scan_rvv10_gap_without_spin_orbit_coupling_eV": 3.19, "spin_orbit_coupling_included": false, "bare_ionisation_energy_eV": 6.52, "bare_electron_affinity_eV": 2.73}, "film": {"formula": "SrSe", "space_group": "Fm-3m", "lattice_lengths_A": [6.251, 6.251, 6.251], "face": "(100)", "cells_in_the_ending": 1, "outer_planes_before_relaxing": "SrSe, SrSe at 3.1 Å", "on_the_relaxed_bare_face": "each element's outermost atom lies at a depth of 0.0 Å for Se and 0.1 Å for Sr", "note": "The lattice lengths are the unstrained crystal's, and the bare levels the strained film's.", "hse06_gap_eV": 2.94, "r2scan_rvv10_gap_without_spin_orbit_coupling_eV": 2.6, "spin_orbit_coupling_included": true, "bare_ionisation_energy_eV": 4.9, "bare_electron_affinity_eV": 1.96}, "fit": "4 cells of SrSe(100) on 2 of B₄C(010), with [01-1] along [100], in 77.3 Å² and 228 atoms; the film is strained by +2.2% and −3.3% in the plane and +0.4% along its normal", "values": {"valence_offset_eV": -0.38, "conduction_offset_eV": -1.22, "work_of_separation_J_per_m2": null, "shortest_distance_across_A": 2.12, "interface_dipole_eV": -2.0, "alignment": "staggered (type II), with the lower conduction edge in SrSe and the higher valence edge in B₄C"}, "standard_errors": {}, "definitions": {"valence_offset_eV": "The film's valence edge less the substrate's.", "conduction_offset_eV": "The film's conduction edge less the substrate's.", "work_of_separation_J_per_m2": "The energy to part the interface into two relaxed slabs, with the film still strained.", "shortest_distance_across_A": "The shortest distance between an atom of the substrate and one of the film.", "interface_dipole_eV": "How far joining raises the film's levels against the substrate's, from where a common vacuum level puts them."}, "search": ["B₄C ends, before relaxing and in one cell of its face, in B₂, B₂ at 0.5 Å, B₄C₃ at 1.4 Å, B₂ at 2.3 Å", "SrSe ends, before relaxing and in one cell of its face, in SrSe, SrSe at 3.1 Å"], "other_endings": ["with B₄C ending in B, B₂ at 0.5 Å, B at 1.0 Å, B₄C₃ at 1.9 Å (the cut goes through a plane of B₂, and leaves it partly filled, with B), the search's own cells rank 0.49 J/m² behind in the same DFT, and that pair was taken no further"], "bonding": "shortest distance across 2.12 Å (Se–B, the film's atom first); contacts within 1.17 times their covalent radii and 0.7 Å of both atoms' shortest: Se–B 5.2 per nm² at 2.12–2.21 Å, Sr–C 5.2 per nm² at 2.69–2.83 Å, Sr–B 9.1 per nm² at 2.83–3.24 Å", "structure": {"cell_A": [[-4.211, 7.666, 0.0], [-5.872, -7.666, 0.0], [0.0, 0.0, 48.0]], "symbols": "B B B B B B B B C C C B B B B B B B B B B B B C C C B B B B B B B B B B B B C C C B B B B B B B B B B B B C C C B B B B B B B B B B B B C C C B B B B B B B B B B B B C C C B B B B B B B B B B B B C C C B B B B B B B B B B B B C C C B B B B B B B B B B B B C C C B B B B B B B B B B B B C C C B B B B B B B B B B B B C C C B B B B B B B B B B B B C C C B B B B Sr Se Sr Se Sr Se Sr Se Sr Se Sr Se Sr Se Sr Se Sr Se Sr Se Sr Se Sr Se Sr Se Sr Se Sr Se Sr Se Sr Se Sr Se Sr Se Sr Se Sr Se Sr Se Sr Se Sr Se", "substrate_atoms": 180, "positions_from_the_learned_potential_A": [[-7.91, -2.79, 6.74], [-6.5, -1.96, 6.73], [-6.5, -3.5, 7.26], [-7.9, -1.26, 7.27], [-2.15, 3.76, 8.04], [-5.41, -2.39, 8.05], [-6.35, -0.84, 8.03], [-1.74, 1.48, 7.79], [-2.98, 5.3, 8.07], [-0.73, 0.56, 8.15], [-2.77, 2.39, 8.14], [-7.94, -1.08, 8.98], [-6.45, -3.66, 8.99], [-5.83, -6.65, 9.4], [-3.51, 1.91, 9.41], [-6.44, -1.91, 9.47], [-7.95, -2.82, 9.49], [-3.52, 0.2, 9.95], [-5.84, -4.94, 9.96], [-5.05, 0.01, 10.85], [-2.5, 1.41, 10.85], [-3.47, 2.93, 10.84], [-3.87, 5.32, 10.89], [-0.86, 1.5, 10.86], [-2.79, 4.38, 10.85], [-5.77, -1.41, 10.84], [-5.84, -4.93, 11.75], [-3.51, 0.19, 11.76], [-7.94, -2.82, 12.21], [-6.44, -1.91, 12.22], [-3.51, 1.92, 12.27], [-5.83, -6.65, 12.28], [-6.45, -3.64, 12.73], [-7.95, -1.1, 12.74], [-2.11, 3.83, 13.64], [-5.44, -2.41, 13.64], [-6.41, -0.89, 13.64], [-1.78, 1.49, 13.64], [-2.96, 5.34, 13.64], [-0.69, 0.56, 13.64], [-2.85, 2.44, 13.64], [-7.95, -1.1, 14.54], [-6.45, -3.64, 14.55], [-5.83, -6.65, 15.0], [-3.51, 1.92, 15.02], [-6.44, -1.91, 15.07], [-7.94, -2.82, 15.08], [-3.51, 0.19, 15.53], [-5.84, -4.93, 15.54], [-5.04, -0.0, 16.44], [-2.51, 1.42, 16.44], [-3.47, 2.94, 16.44], [-3.89, 5.32, 16.44], [-0.86, 1.51, 16.44], [-2.8, 4.39, 16.44], [-5.78, -1.4, 16.44], [-5.84, -4.93, 17.34], [-3.51, 0.19, 17.35], [-7.94, -2.82, 17.8], [-6.44, -1.91, 17.81], [-3.51, 1.92, 17.86], [-5.83, -6.65, 17.88], [-6.45, -3.64, 18.33], [-7.95, -1.1, 18.33], [-2.12, 3.84, 19.23], [-5.44, -2.42, 19.23], [-6.42, -0.91, 19.24], [-1.77, 1.48, 19.21], [-2.97, 5.33, 19.23], [-0.68, 0.55, 19.23], [-2.85, 2.43, 19.23], [-7.95, -1.11, 20.17], [-6.45, -3.64, 20.1], [-5.82, -6.66, 20.57], [-3.54, 1.93, 20.58], [-6.45, -1.94, 20.67], [-7.96, -2.84, 20.68], [-3.53, 0.18, 21.01], [-5.82, -4.92, 21.03], [-5.04, -0.08, 21.98], [-2.48, 1.39, 21.89], [-3.43, 2.91, 22.09], [-3.86, 5.32, 22.26], [-0.87, 1.53, 21.9], [-2.85, 4.35, 21.97], [-5.74, -1.45, 21.96], [-5.87, -4.89, 22.7], [-3.46, 0.15, 22.69], [-3.3, 1.69, 23.4], [-6.02, -6.43, 23.39], [-2.87, -2.79, 6.74], [-5.67, 5.7, 6.73], [-5.67, 4.17, 7.26], [-2.86, -1.26, 7.27], [-7.19, 3.76, 8.04], [-4.58, 5.27, 8.05], [-1.31, -0.84, 8.03], [-6.78, 1.48, 7.79], [-3.81, -2.36, 8.07], [-5.77, 0.56, 8.15], [-7.81, 2.39, 8.14], [-2.9, -1.08, 8.98], [-5.62, 4.01, 8.99], [-5.0, 1.02, 9.4], [-8.55, 1.91, 9.41], [-5.61, 5.76, 9.47], [-2.91, -2.82, 9.49], [-8.56, 0.2, 9.95], [-5.0, 2.72, 9.96], [-5.88, -7.66, 10.85], [-7.54, 1.41, 10.85], [-4.3, -4.74, 10.84], [-4.7, -2.35, 10.89], [-5.9, 1.5, 10.86], [-3.62, -3.28, 10.85], [-4.94, 6.26, 10.84], [-5.01, 2.73, 11.75], [-8.55, 0.19, 11.76], [-2.9, -2.82, 12.21], [-5.61, 5.76, 12.22], [-8.55, 1.92, 12.27], [-5.0, 1.02, 12.28], [-5.62, 4.02, 12.73], [-2.91, -1.1, 12.74], [-7.15, 3.83, 13.64], [-4.61, 5.25, 13.64], [-1.37, -0.89, 13.64], [-6.82, 1.49, 13.64], [-3.79, -2.33, 13.64], [-5.73, 0.56, 13.64], [-7.89, 2.44, 13.64], [-2.91, -1.1, 14.54], [-5.62, 4.02, 14.55], [-5.0, 1.02, 15.0], [-8.55, 1.92, 15.02], [-5.61, 5.76, 15.07], [-2.9, -2.82, 15.08], [-8.55, 0.19, 15.53], [-5.01, 2.73, 15.54], [-4.21, 7.66, 16.44], [-7.55, 1.42, 16.44], [-4.3, -4.73, 16.44], [-4.72, -2.35, 16.44], [-5.9, 1.51, 16.44], [-3.63, -3.28, 16.44], [-4.95, 6.27, 16.44], [-5.01, 2.73, 17.34], [-8.55, 0.19, 17.35], [-2.9, -2.82, 17.8], [-5.61, 5.76, 17.81], [-8.55, 1.92, 17.86], [-5.0, 1.02, 17.88], [-5.62, 4.02, 18.33], [-2.91, -1.1, 18.33], [-7.14, 3.84, 19.24], [-4.61, 5.24, 19.24], [-1.35, -0.91, 19.23], [-6.8, 1.48, 19.19], [-3.79, -2.34, 19.22], [-5.73, 0.55, 19.23], [-7.87, 2.43, 19.23], [-2.9, -1.11, 20.09], [-5.61, 4.03, 20.18], [-5.04, 1.02, 20.59], [-8.51, 1.91, 20.6], [-5.59, 5.77, 20.68], [-2.88, -2.8, 20.68], [-8.55, 0.2, 21.21], [-5.02, 2.71, 21.24], [-0.03, 0.01, 22.09], [-7.55, 1.44, 22.13], [-4.27, -4.68, 21.99], [-4.68, -2.36, 22.2], [-5.88, 1.45, 22.11], [-3.63, -3.27, 21.95], [-4.88, 6.28, 21.99], [-4.91, 2.54, 23.0], [-8.67, 0.37, 23.0], [-4.45, -5.58, 23.47], [-4.88, 0.83, 23.47], [-3.86, 5.29, 41.18], [-6.68, -3.33, 41.27], [-6.68, -3.33, 38.14], [-3.86, 5.29, 38.12], [-3.86, 5.29, 35.0], [-6.69, -3.33, 35.0], [-6.69, -3.33, 31.86], [-3.86, 5.29, 31.86], [-3.86, 5.29, 28.79], [-6.7, -3.33, 28.7], [-7.13, -2.69, 24.11], [-3.87, 5.29, 25.77], [-1.75, 1.46, 41.18], [-8.79, 0.5, 41.27], [-8.79, 0.5, 38.14], [-1.76, 1.46, 38.12], [-1.76, 1.46, 35.0], [-8.79, 0.5, 35.0], [-8.79, 0.5, 31.86], [-1.76, 1.46, 31.86], [-1.76, 1.46, 28.74], [-8.76, 0.52, 28.8], [-8.6, 0.29, 25.83], [-1.77, 1.56, 24.9], [-3.64, -4.29, 41.18], [-4.8, 2.42, 41.27], [-4.8, 2.42, 38.14], [-3.64, -4.29, 38.12], [-3.64, -4.29, 35.0], [-4.81, 2.42, 35.0], [-4.81, 2.42, 31.86], [-3.64, -4.29, 31.86], [-3.75, -4.22, 28.73], [-4.84, 2.4, 28.8], [-4.98, 2.6, 25.83], [-3.88, -4.54, 25.21], [-5.74, -0.46, 41.18], [-2.7, -1.41, 41.27], [-2.69, -1.42, 38.14], [-5.75, -0.46, 38.12], [-5.75, -0.46, 35.0], [-2.7, -1.42, 35.0], [-2.7, -1.42, 31.86], [-5.75, -0.46, 31.86], [-5.64, -0.53, 28.75], [-2.68, -1.42, 28.71], [-2.25, -2.1, 24.1], [-5.54, -0.21, 25.18]], "relaxed_positions_A": [[-7.91, -2.79, 6.74], [-6.5, -1.96, 6.73], [-6.5, -3.5, 7.26], [-7.9, -1.26, 7.27], [-2.15, 3.76, 8.04], [-5.41, -2.39, 8.05], [-6.35, -0.84, 8.03], [-1.74, 1.48, 7.79], [-2.98, 5.3, 8.07], [-0.73, 0.56, 8.15], [-2.77, 2.39, 8.14], [-7.94, -1.08, 8.98], [-6.45, -3.66, 8.99], [-5.83, -6.65, 9.4], [-3.51, 1.91, 9.41], [-6.44, -1.91, 9.47], [-7.95, -2.82, 9.49], [-3.52, 0.2, 9.95], [-5.84, -4.94, 9.96], [-5.05, 0.01, 10.85], [-2.5, 1.41, 10.85], [-3.47, 2.93, 10.84], [-3.87, 5.32, 10.89], [-0.86, 1.5, 10.86], [-2.79, 4.38, 10.85], [-5.77, -1.41, 10.84], [-5.84, -4.93, 11.75], [-3.51, 0.19, 11.76], [-7.94, -2.82, 12.21], [-6.44, -1.91, 12.22], [-3.51, 1.92, 12.27], [-5.83, -6.65, 12.28], [-6.45, -3.64, 12.73], [-7.95, -1.1, 12.74], [-2.11, 3.83, 13.64], [-5.44, -2.41, 13.64], [-6.41, -0.89, 13.64], [-1.78, 1.49, 13.64], [-2.96, 5.34, 13.64], [-0.69, 0.56, 13.64], [-2.85, 2.44, 13.64], [-7.95, -1.1, 14.54], [-6.45, -3.64, 14.55], [-5.83, -6.65, 15.0], [-3.51, 1.92, 15.02], [-6.44, -1.91, 15.07], [-7.94, -2.82, 15.08], [-3.51, 0.19, 15.53], [-5.84, -4.93, 15.54], [-5.04, -0.0, 16.44], [-2.51, 1.42, 16.44], [-3.47, 2.94, 16.44], [-3.89, 5.32, 16.44], [-0.86, 1.51, 16.44], [-2.8, 4.39, 16.44], [-5.78, -1.4, 16.44], [-5.84, -4.93, 17.34], [-3.51, 0.19, 17.35], [-7.94, -2.82, 17.8], [-6.44, -1.91, 17.81], [-3.51, 1.92, 17.86], [-5.83, -6.65, 17.88], [-6.45, -3.64, 18.33], [-7.95, -1.1, 18.33], [-2.11, 3.85, 19.23], [-5.44, -2.41, 19.23], [-6.42, -0.9, 19.25], [-1.79, 1.49, 19.22], [-2.97, 5.34, 19.24], [-0.69, 0.55, 19.23], [-2.85, 2.44, 19.23], [-7.95, -1.11, 20.17], [-6.45, -3.63, 20.11], [-5.82, -6.67, 20.58], [-3.52, 1.94, 20.59], [-6.44, -1.93, 20.68], [-7.96, -2.83, 20.71], [-3.53, 0.19, 21.03], [-5.82, -4.93, 21.05], [-5.08, -0.11, 21.99], [-2.49, 1.41, 21.9], [-3.41, 2.93, 22.09], [-3.87, 5.31, 22.26], [-0.88, 1.5, 21.9], [-2.82, 4.37, 22.01], [-5.8, -1.46, 22.02], [-5.85, -4.93, 22.71], [-3.51, 0.19, 22.69], [-3.32, 1.68, 23.42], [-6.04, -6.43, 23.41], [-2.87, -2.79, 6.74], [-5.67, 5.7, 6.73], [-5.67, 4.17, 7.26], [-2.86, -1.26, 7.27], [-7.19, 3.76, 8.04], [-4.58, 5.27, 8.05], [-1.31, -0.84, 8.03], [-6.78, 1.48, 7.79], [-3.81, -2.36, 8.07], [-5.77, 0.56, 8.15], [-7.81, 2.39, 8.14], [-2.9, -1.08, 8.98], [-5.62, 4.01, 8.99], [-5.0, 1.02, 9.4], [-8.55, 1.91, 9.41], [-5.61, 5.76, 9.47], [-2.91, -2.82, 9.49], [-8.56, 0.2, 9.95], [-5.0, 2.72, 9.96], [-5.88, -7.66, 10.85], [-7.54, 1.41, 10.85], [-4.3, -4.74, 10.84], [-4.7, -2.35, 10.89], [-5.9, 1.5, 10.86], [-3.62, -3.28, 10.85], [-4.94, 6.26, 10.84], [-5.01, 2.73, 11.75], [-8.55, 0.19, 11.76], [-2.9, -2.82, 12.21], [-5.61, 5.76, 12.22], [-8.55, 1.92, 12.27], [-5.0, 1.02, 12.28], [-5.62, 4.02, 12.73], [-2.91, -1.1, 12.74], [-7.15, 3.83, 13.64], [-4.61, 5.25, 13.64], [-1.37, -0.89, 13.64], [-6.82, 1.49, 13.64], [-3.79, -2.33, 13.64], [-5.73, 0.56, 13.64], [-7.89, 2.44, 13.64], [-2.91, -1.1, 14.54], [-5.62, 4.02, 14.55], [-5.0, 1.02, 15.0], [-8.55, 1.92, 15.02], [-5.61, 5.76, 15.07], [-2.9, -2.82, 15.08], [-8.55, 0.19, 15.53], [-5.01, 2.73, 15.54], [-4.21, 7.66, 16.44], [-7.55, 1.42, 16.44], [-4.3, -4.73, 16.44], [-4.72, -2.35, 16.44], [-5.9, 1.51, 16.44], [-3.63, -3.28, 16.44], [-4.95, 6.27, 16.44], [-5.01, 2.73, 17.34], [-8.55, 0.19, 17.35], [-2.9, -2.82, 17.8], [-5.61, 5.76, 17.81], [-8.55, 1.92, 17.86], [-5.0, 1.02, 17.88], [-5.62, 4.02, 18.33], [-2.91, -1.1, 18.33], [-7.14, 3.84, 19.25], [-4.61, 5.25, 19.25], [-1.36, -0.91, 19.24], [-6.82, 1.49, 19.22], [-3.79, -2.33, 19.22], [-5.74, 0.55, 19.23], [-7.88, 2.44, 19.23], [-2.91, -1.12, 20.1], [-5.61, 4.03, 20.18], [-5.04, 1.0, 20.6], [-8.5, 1.93, 20.62], [-5.59, 5.76, 20.69], [-2.9, -2.8, 20.7], [-8.54, 0.21, 21.21], [-5.03, 2.71, 21.24], [-0.06, -0.02, 22.08], [-7.54, 1.47, 22.11], [-4.25, -4.65, 22.01], [-4.71, -2.34, 22.18], [-5.89, 1.44, 22.09], [-3.63, -3.24, 21.99], [-4.93, 6.26, 22.04], [-4.88, 2.52, 23.02], [-8.7, 0.42, 22.99], [-4.44, -5.57, 23.5], [-4.9, 0.82, 23.49], [-3.86, 5.29, 41.22], [-6.68, -3.34, 41.3], [-6.68, -3.34, 38.18], [-3.86, 5.29, 38.15], [-3.86, 5.29, 35.04], [-6.69, -3.34, 35.04], [-6.69, -3.34, 31.9], [-3.86, 5.29, 31.9], [-3.86, 5.28, 28.81], [-6.7, -3.34, 28.76], [-7.09, -2.8, 24.14], [-3.84, 5.28, 25.77], [-1.75, 1.45, 41.22], [-8.79, 0.5, 41.3], [-8.78, 0.49, 38.18], [-1.75, 1.46, 38.15], [-1.76, 1.45, 35.04], [-8.79, 0.49, 35.04], [-8.79, 0.49, 31.9], [-1.76, 1.45, 31.9], [-1.76, 1.45, 28.78], [-8.76, 0.51, 28.82], [-8.63, 0.31, 25.85], [-1.75, 1.43, 24.95], [-3.63, -4.3, 41.22], [-4.8, 2.41, 41.3], [-4.79, 2.41, 38.18], [-3.64, -4.29, 38.15], [-3.64, -4.3, 35.04], [-4.8, 2.41, 35.04], [-4.8, 2.41, 31.9], [-3.64, -4.3, 31.9], [-3.73, -4.23, 28.76], [-4.83, 2.39, 28.82], [-4.97, 2.6, 25.85], [-3.86, -4.53, 25.26], [-5.74, -0.46, 41.22], [-2.69, -1.42, 41.3], [-2.69, -1.42, 38.18], [-5.74, -0.46, 38.15], [-5.74, -0.46, 35.04], [-2.7, -1.42, 35.04], [-2.7, -1.42, 31.9], [-5.74, -0.46, 31.9], [-5.65, -0.53, 28.76], [-2.69, -1.42, 28.76], [-2.27, -2.03, 24.15], [-5.57, -0.21, 25.21]], "largest_force_eV_per_A": 0.058}, "notes_on_the_results": {"warnings": ["Alone, the slab of B₄C has states deep in its gap, as a face that isn't fully reconstructed does. Its bare levels, the dipole and the work may therefore be far from a real surface's, and so may the line-up where the crystals hardly bond.", "The joined cell has next to no gap in r²SCAN, so the offsets depend on how the states there are filled.", "The joined cell has rearranged, moving an atom of Sr in SrSe by 1.6 Å, and another search could end elsewhere.", "Alone, the slab of B₄C has rearranged, moving an atom of B by 2.0 Å. Its bare levels are that slab's, and the work is measured against it.", "The method joins the film to the table's slab again only where under 0.5 J/m² of work is left, so this joined cell is the search's own, and may not be the lowest. A lower one would have a higher work, and could have another line-up and dipole.", "The comparison with measurements had each search's own bare slabs and joined cell, so it doesn't test a work that is found this way."], "why_null": "Values of work_of_separation_J_per_m2 that aren't known to be sound are left out."}, "run_times": ["structure search with the learned potential PET-MAD and D3 (228 atoms): 598 s on 16 vCPUs (Intel Xeon).", "r²SCAN+rVV10 potentials and edges of a bulk crystal in our DFT code, 2 runs (2 to 15 atoms): 5 to 7 s each on 16 vCPUs (AMD EPYC, Intel Xeon).", "HSE06 band edges of a bulk crystal in our DFT code, 2 runs (2 to 15 atoms): 6 s each on 16 vCPUs (AMD EPYC).", "r²SCAN+rVV10 relaxation of a slab in our DFT code, 6 runs (48 to 228 atoms): 44 to 1,393 s each on 16 vCPUs (AMD EPYC, Intel Xeon).", "r²SCAN+rVV10 single point of a slab in our DFT code, 5 runs (48 to 228 atoms): 69 to 488 s each on 16 vCPUs (AMD EPYC, Intel Xeon).", "r²SCAN+rVV10 single point of the table's slab in our DFT code (180 atoms): 82 s on 16 vCPUs (Intel Xeon).", "HSE06 band edges of B₄C, at listed points and over the zone, in our DFT code (15 atoms): 14 s on 16 vCPUs (AMD EPYC).", "HSE06 band edges of SrSe, at listed points and over the zone, in our DFT code (2 atoms): 7 s on 16 vCPUs (AMD EPYC)."]}